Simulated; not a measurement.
{"series": "Adsorption of the monoaminosilanes on Ge(100)-(2×1), with one Cl on each dimer atom", "what_changes": "the amino group", "about": "These values are gathered from the members' own records, and the series may have further members that aren't given here. A pair of members is compared in the methods that have both. The methods disagree on it if two put it in opposite orders, each by more than any stated margin, and it's otherwise too close to tell if one is within that margin. Signs are counted likewise. A percentage is null where the mean size is within the margin. Agreement between methods doesn't show that they're right.", "quantities": [{"quantity": "adsorption energy, in eV", "methods_and_checks": ["Plane-wave PAW DFT, with one adsorbate in a periodic slab's cell. A learned potential proposed the poses, r²SCAN+rVV10 relaxed the best, and the other functionals took its lowest structure, which they relaxed again on metals and left as it was elsewhere, so another form may be lower in them. Each value is for the lowest structure found in which the adsorbate stays whole, counted from the clean slab and the free adsorbate, and is negative for binding. A member that reacted in every start, or in effect in its lowest structure, is missing. Reactions weren't searched for and no barrier was calculated, so a member with no remark on a lower product may be only metastable too. Members can also differ in their cell, as each one's coverage shows, and unlike surfaces in their slab's thickness and in how fully they're ended."], "members": [{"member": "SiH3(NMe2)", "note": "0.8 per nm²; no bond to the surface; the search also met a lower product of a reaction, at -0.90 eV in r²SCAN+rVV10; its class is unchecked against measurements", "r²SCAN+rVV10": -0.33, "rev-vdW-DF2": -0.33, "RPBE-D3": -0.32, "HSE06-D3": -0.35, "ωB97M-V": -0.32}, {"member": "SiH3(NiPr2)", "note": "0.8 per nm²; no bond to the surface; the search also met a lower product of a reaction, at -1.02 eV in r²SCAN+rVV10; its class is unchecked against measurements", "r²SCAN+rVV10": -0.43, "rev-vdW-DF2": -0.4, "RPBE-D3": -0.39, "HSE06-D3": -0.46, "ωB97M-V": -0.47}, {"member": "SiH3(NSi2H6)", "note": "0.8 per nm²; no bond to the surface; the search also met a lower product of a reaction, at -0.87 eV in r²SCAN+rVV10; its class is unchecked against measurements", "r²SCAN+rVV10": -0.35, "rev-vdW-DF2": -0.32, "RPBE-D3": -0.3, "HSE06-D3": -0.46, "ωB97M-V": -0.45}], "agreement": {"margin": 0.05, "all methods": {"on_each_member's_sign": {"agree": 3, "disagree": 0}, "on_each_pair's_order": {"agree": 1, "disagree": 0, "too_close_to_tell": 2}}, "rev-vdW-DF2 against r²SCAN+rVV10": {"on_each_member's_sign": {"agree": 3, "disagree": 0}, "on_each_pair's_order": {"agree": 2, "disagree": 0, "too_close_to_tell": 1}, "mean_difference": 0.02, "mean_absolute_difference_as_percent_of_the_mean_size": 5.4, "mean_absolute_difference_in_changes_between_members_as_percent_of_their_mean_size": 30.0}, "RPBE-D3 against r²SCAN+rVV10": {"on_each_member's_sign": {"agree": 3, "disagree": 0}, "on_each_pair's_order": {"agree": 2, "disagree": 0, "too_close_to_tell": 1}, "mean_difference": 0.0333, "mean_absolute_difference_as_percent_of_the_mean_size": 9.0, "mean_absolute_difference_in_changes_between_members_as_percent_of_their_mean_size": 40.0}, "HSE06-D3 against r²SCAN+rVV10": {"on_each_member's_sign": {"agree": 3, "disagree": 0}, "on_each_pair's_order": {"agree": 1, "disagree": 0, "too_close_to_tell": 2}, "mean_difference": -0.0533, "mean_absolute_difference_as_percent_of_the_mean_size": 14.4, "mean_absolute_difference_in_changes_between_members_as_percent_of_their_mean_size": 90.0}, "ωB97M-V against r²SCAN+rVV10": {"on_each_member's_sign": {"agree": 3, "disagree": 0}, "on_each_pair's_order": {"agree": 1, "disagree": 0, "too_close_to_tell": 2}, "mean_difference": -0.0433, "mean_absolute_difference_as_percent_of_the_mean_size": 13.5, "mean_absolute_difference_in_changes_between_members_as_percent_of_their_mean_size": 110.0}}}]}